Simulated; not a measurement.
{"material": "R-3m CuInO₂(01-12) on Pnnm FeAs₂(010)", "family": "junctions of semiconductors and insulators", "design": {"substrate": "FeAs2", "film": "CuInO2", "fit": 1}, "method": "One abrupt interface between two stoichiometric slabs in vacuum, at 0 K, with the film strained to the substrate. Indices are on the axes of each space group's standard setting. Each crystal was relaxed beforehand in r²SCAN+rVV10 in VASP. The learned potential PET-MAD ranked its faces and endings, and with D3 chose the arrangement, and but for magnetic metals and some other magnets set the film's thinning and inner displacements and each slab's far face, which DFT holds as they are. r²SCAN+rVV10 in our DFT code (PAW, 480 eV, dipole correction) relaxed up to 6 Å on each side of the interface, and the same atoms of each slab alone, for up to three pairs of endings. The values are those of the pair with the highest work of separation less the cost of its two cuts, which is the potential's less what the bare slabs gain in DFT. Band edges are those of the unstrained bulk crystals in HSE06, plus any spin–orbit shift from r²SCAN in VASP, lined up by the atoms' potentials in each slab's middle, and followed to the interface along any field there.", "check_against_measurements": {"summary": "The valence offsets were compared with published measurements on 103 pairs, whatever face was measured, and the conduction offsets on 40, many of them derived from measured gaps. They were 0.91 and 0.93 eV off (root mean square). Half of the valence offsets were within 0.38 eV, but 19 missed by over 1 eV, and the worst by 3.9 eV. Sorted afterwards, those with a face that is said to be made neutral by a partly filled plane, or with a warning of a field, did no better than predicting no change, and those with a gap of over 6 eV were about 1.2 eV off. The work and the dipole are unchecked. About a fifth of the library was added after this comparison: most of its magnets, ordered alloys and semimetals, every crystal of over 24 atoms, and those with Pr, Nd or a noble gas.", "properties": {"valence offset": {"bar": "missed, with a mean error in a change of 0.92 eV, against a bar of 0.35 and 1.76 for predicting no change", "least_change_taken_as_resolved": "0.95 eV"}, "conduction offset": {"bar": "missed, with a mean error in a change of 0.70 eV, against a bar of 0.35 and 1.42 for predicting no change", "least_change_taken_as_resolved": "0.95 eV"}}}, "known_limit": "Our DFT code often warns that a k-mesh, which is shifted off Γ, lacks the crystal's symmetry. For 107 bulk crystals with that warning, the HSE06 gaps were within 0.1 eV of VASP's. Its effect on the slabs is untested.", "warnings": ["FeAs₂ is taken to have no magnetic order, and so has no spin here, whether or not r²SCAN would give it a moment.", "Nothing tests how far the two crystals would react in time, or whether this interface could be grown. Other faces, endings or oxygen contents can give very different values."], "caution": "Some of these results are doubtful; see the notes after them.", "substrate": {"formula": "FeAs2", "space_group": "Pnnm", "lattice_lengths_A": [5.241, 5.952, 2.864], "face": "(010)", "cells_in_the_ending": 1, "outer_planes_before_relaxing": "As, Fe at 0.8 Å, As at 1.6 Å, As at 3.0 Å", "on_the_relaxed_bare_face": "each element's outermost atom lies at a depth of 0.0 Å for As and 1.0 Å for Fe", "hse06_gap_eV": 1.32, "r2scan_rvv10_gap_without_spin_orbit_coupling_eV": 0.52, "spin_orbit_coupling_included": true, "bare_ionisation_energy_eV": 5.92, "bare_electron_affinity_eV": 4.59}, "film": {"formula": "CuInO2", "space_group": "R-3m", "lattice_lengths_A": [3.299, 3.299, 17.358], "face": "(01-12)", "cells_in_the_ending": 1, "outer_planes_before_relaxing": "O, CuIn at 0.6 Å, O at 1.1 Å, O at 2.7 Å", "on_the_relaxed_bare_face": "each element's outermost atom lies at a depth of 0.0 Å for O, 0.6 Å for Cu and 0.6 Å for In", "note": "The lattice lengths are the unstrained crystal's, and the bare levels the strained film's.", "hse06_gap_eV": 1.69, "r2scan_rvv10_gap_without_spin_orbit_coupling_eV": 0.66, "spin_orbit_coupling_included": true, "bare_ionisation_energy_eV": 5.74, "bare_electron_affinity_eV": 4.05}, "fit": "3 cells of CuInO₂(01-12) on 4 of FeAs₂(010), with [01-1-1] along [101], in 60.0 Å² and 204 atoms; the film is strained by +2.8% and −3.2% in the plane and +0.8% along its normal", "values": {"valence_offset_eV": -0.59, "conduction_offset_eV": -0.22, "work_of_separation_J_per_m2": 0.74, "shortest_distance_across_A": 1.85, "interface_dipole_eV": -0.77, "alignment": "staggered (type II), with the lower conduction edge in CuInO₂ and the higher valence edge in FeAs₂"}, "standard_errors": {}, "definitions": {"valence_offset_eV": "The film's valence edge less the substrate's.", "conduction_offset_eV": "The film's conduction edge less the substrate's.", "work_of_separation_J_per_m2": "The energy to part the interface into two relaxed slabs, with the film still strained.", "shortest_distance_across_A": "The shortest distance between an atom of the substrate and one of the film.", "interface_dipole_eV": "How far joining raises the film's levels against the substrate's, from where a common vacuum level puts them."}, "search": ["the learned potential PET-MAD, with D3's dispersion, relaxed 32 placings, and has a work of separation of 0.89 J/m² for this one", "FeAs₂ ends, before relaxing and in one cell of its face, in As, Fe at 0.8 Å, As at 1.6 Å, As at 3.0 Å", "CuInO₂ ends, before relaxing and in one cell of its face, in O, CuIn at 0.6 Å, O at 1.1 Å, O at 2.7 Å"], "other_endings": [], "bonding": "shortest distance across 1.85 Å (O–As, the film's atom first); contacts within 1.17 times their covalent radii and 0.7 Å of both atoms' shortest: O–As 1.7 per nm² at 1.85 Å, Cu–As 1.7 per nm² at 2.48 Å, In–As 3.3 per nm² at 2.56–2.80 Å", "structure": {"cell_A": [[2.864, 5.241, 0.0], [-8.591, 5.241, 0.0], [0.0, 0.0, 60.48]], "symbols": "As Fe As As Fe As As Fe As As Fe As As Fe As As Fe As As Fe As As Fe As As Fe As As Fe As As Fe As As Fe As As Fe As As Fe As As Fe As As Fe As As Fe As As Fe As As Fe As As Fe As As Fe As As Fe As As Fe As As Fe As As Fe As As Fe As As Fe As As Fe As As Fe As As Fe As As Fe As As Fe As O Cu In O O Cu In O O Cu In O O Cu In O O Cu In O O Cu In O O Cu In O O Cu In O O Cu In O O Cu In O O Cu In O O Cu In O O Cu In O O Cu In O O Cu In O O Cu In O O Cu In O O Cu In O O Cu In O O Cu In O O Cu In O O Cu In O O Cu In O O Cu In O O Cu In O O Cu In O O Cu In O", "substrate_atoms": 96, "positions_from_the_learned_potential_A": [[-5.72, 9.53, 6.66], [-4.3, 7.93, 7.62], [-5.72, 6.2, 8.3], [-4.29, 8.8, 9.69], [-5.72, 5.25, 10.48], [-4.29, 6.91, 11.3], [-5.73, 9.55, 12.62], [-4.3, 7.86, 13.43], [-5.73, 6.18, 14.25], [-4.3, 8.8, 15.59], [-5.73, 5.24, 16.41], [-4.3, 6.93, 17.23], [-5.73, 9.55, 18.57], [-4.3, 7.86, 19.39], [-5.73, 6.18, 20.2], [-4.3, 8.8, 21.54], [-5.73, 5.24, 22.36], [-4.3, 6.93, 23.18], [-5.73, 9.52, 24.49], [-4.29, 7.87, 25.32], [-5.71, 6.18, 26.16], [-4.26, 8.86, 27.45], [-5.67, 5.33, 28.32], [-4.22, 6.99, 29.02], [-5.72, 4.29, 6.66], [-4.3, 2.69, 7.62], [-2.86, 6.2, 8.3], [-4.29, 3.56, 9.69], [-2.86, 5.25, 10.48], [-1.43, 6.91, 11.3], [-5.73, 4.31, 12.62], [-1.43, 7.86, 13.43], [-2.86, 6.18, 14.25], [-4.3, 3.56, 15.59], [-2.86, 5.24, 16.41], [-1.43, 6.93, 17.23], [-5.73, 4.31, 18.57], [-1.43, 7.86, 19.39], [-2.86, 6.18, 20.2], [-4.3, 3.56, 21.54], [-2.86, 5.24, 22.36], [-1.43, 6.93, 23.18], [-5.72, 4.31, 24.52], [-4.3, 2.63, 25.32], [-2.86, 6.17, 26.11], [-4.29, 3.59, 27.49], [-2.84, 5.3, 28.2], [-1.45, 6.94, 29.1], [0.0, 4.29, 6.66], [1.43, 2.69, 7.62], [0.0, 0.96, 8.3], [1.43, 3.56, 9.69], [-8.59, 5.25, 10.48], [-7.16, 6.91, 11.3], [-0.0, 4.31, 12.62], [-7.16, 7.86, 13.43], [0.0, 0.94, 14.25], [1.43, 3.56, 15.59], [0.0, 0.0, 16.41], [-7.16, 6.93, 17.23], [-0.0, 4.31, 18.57], [-7.16, 7.86, 19.39], [0.0, 0.94, 20.2], [1.43, 3.56, 21.54], [0.0, 0.0, 22.36], [-7.16, 6.93, 23.18], [-0.01, 4.28, 24.49], [-7.16, 7.85, 25.33], [-0.0, 0.92, 26.09], [1.4, 3.64, 27.43], [-0.01, 0.01, 28.17], [-7.24, 6.91, 28.91], [-2.86, 4.29, 6.66], [-1.43, 2.69, 7.62], [0.0, 6.2, 8.3], [-1.43, 3.56, 9.69], [0.0, 5.25, 10.48], [-1.43, 1.67, 11.3], [-2.86, 4.31, 12.62], [-1.43, 2.62, 13.43], [-0.0, 6.18, 14.25], [-1.43, 3.56, 15.59], [-0.0, 5.24, 16.41], [-1.43, 1.69, 17.23], [-2.86, 4.31, 18.57], [-1.43, 2.62, 19.39], [-0.0, 6.18, 20.2], [-1.43, 3.56, 21.54], [-0.0, 5.24, 22.36], [-1.43, 1.69, 23.18], [-2.87, 4.29, 24.5], [-1.44, 2.61, 25.31], [-0.02, 6.17, 26.08], [-1.46, 3.58, 27.44], [-0.06, 5.28, 28.16], [-1.48, 1.61, 28.94], [-3.91, 7.77, 53.82], [-4.7, 6.26, 53.19], [-1.92, 7.83, 53.18], [-5.51, 4.69, 52.72], [-2.05, 7.67, 51.04], [-2.82, 6.14, 50.45], [-5.67, 4.41, 50.54], [-3.6, 4.59, 49.92], [-5.93, 3.99, 48.4], [-3.85, 7.7, 47.81], [-3.85, 4.21, 47.81], [-4.63, 6.17, 47.22], [-4.08, 3.89, 45.67], [-2.0, 7.6, 45.08], [-4.86, 5.85, 45.08], [-2.78, 6.07, 44.48], [-5.09, 5.53, 42.93], [-5.87, 4.0, 42.34], [-3.01, 5.75, 42.34], [-3.79, 7.71, 41.75], [-3.24, 5.42, 40.2], [-4.02, 3.9, 39.61], [-4.02, 7.39, 39.61], [-1.94, 7.61, 39.01], [-4.25, 7.07, 37.46], [-5.03, 5.54, 36.87], [-2.17, 7.28, 36.87], [-2.95, 2.26, 36.28], [-2.41, 6.86, 34.76], [-3.23, 5.37, 34.09], [-3.21, 8.81, 34.15], [-4.03, 3.84, 33.5], [-3.54, 8.27, 32.08], [-1.42, 5.26, 31.56], [-4.28, 3.31, 31.34], [-2.27, 3.82, 30.95], [1.82, 4.28, 53.82], [1.02, 2.77, 53.19], [-4.78, 9.58, 53.18], [0.22, 1.19, 52.72], [-4.91, 9.42, 51.04], [-5.68, 7.89, 50.45], [0.05, 0.91, 50.54], [-6.46, 6.34, 49.92], [-0.2, 0.5, 48.4], [1.88, 4.21, 47.81], [-6.71, 5.96, 47.81], [1.1, 2.68, 47.22], [-6.94, 5.63, 45.67], [-4.86, 9.35, 45.08], [0.87, 2.36, 45.08], [-5.64, 7.82, 44.48], [0.64, 2.03, 42.93], [-0.15, 0.51, 42.34], [-5.87, 7.49, 42.34], [1.94, 4.22, 41.75], [-6.1, 7.17, 40.2], [-6.89, 5.64, 39.61], [1.71, 3.89, 39.61], [-4.8, 9.35, 39.01], [1.48, 3.57, 37.46], [0.69, 2.04, 36.87], [-5.03, 9.03, 36.87], [-5.81, 4.01, 36.28], [-5.3, 8.64, 34.74], [-6.03, 7.08, 34.1], [2.57, 5.4, 34.15], [-6.81, 5.54, 33.5], [2.31, 5.12, 32.0], [-4.34, 6.69, 31.4], [-7.12, 5.0, 31.4], [-5.2, 5.11, 30.64], [-1.05, 6.03, 53.82], [-1.84, 4.51, 53.19], [0.94, 6.08, 53.18], [-2.64, 2.94, 52.72], [0.82, 5.92, 51.04], [0.04, 4.39, 50.45], [-2.81, 2.66, 50.54], [-0.74, 2.85, 49.92], [-3.07, 2.24, 48.4], [-0.99, 5.96, 47.81], [-0.98, 2.46, 47.81], [-1.77, 4.43, 47.22], [-1.21, 2.14, 45.67], [0.87, 5.85, 45.08], [-1.99, 4.1, 45.08], [0.09, 4.32, 44.48], [-2.23, 3.78, 42.93], [-3.01, 2.25, 42.34], [-0.14, 4.0, 42.34], [-0.93, 5.96, 41.75], [-0.37, 3.68, 40.2], [-1.16, 2.15, 39.61], [-1.15, 5.64, 39.61], [0.93, 5.86, 39.01], [-1.39, 5.32, 37.46], [-2.17, 3.79, 36.87], [0.7, 5.54, 36.87], [-0.09, 0.51, 36.28], [0.49, 5.2, 34.75], [-0.28, 3.68, 34.17], [-0.31, 7.17, 34.17], [-1.04, 2.14, 33.57], [-0.48, 6.71, 32.13], [1.68, 3.52, 31.43], [-1.31, 1.97, 31.47], [-7.51, 7.16, 30.77]], "relaxed_positions_A": [[-5.72, 9.53, 6.66], [-4.3, 7.93, 7.62], [-5.72, 6.2, 8.3], [-4.29, 8.8, 9.69], [-5.72, 5.25, 10.48], [-4.29, 6.91, 11.3], [-5.73, 9.55, 12.62], [-4.3, 7.86, 13.43], [-5.73, 6.18, 14.25], [-4.3, 8.8, 15.59], [-5.73, 5.24, 16.41], [-4.3, 6.93, 17.23], [-5.73, 9.55, 18.57], [-4.3, 7.86, 19.39], [-5.73, 6.18, 20.2], [-4.3, 8.8, 21.54], [-5.73, 5.24, 22.36], [-4.3, 6.93, 23.18], [-5.72, 9.51, 24.49], [-4.28, 7.87, 25.34], [-5.7, 6.19, 26.18], [-4.25, 8.84, 27.5], [-5.64, 5.36, 28.35], [-4.2, 6.99, 29.12], [-5.72, 4.29, 6.66], [-4.3, 2.69, 7.62], [-2.86, 6.2, 8.3], [-4.29, 3.56, 9.69], [-2.86, 5.25, 10.48], [-1.43, 6.91, 11.3], [-5.73, 4.31, 12.62], [-1.43, 7.86, 13.43], [-2.86, 6.18, 14.25], [-4.3, 3.56, 15.59], [-2.86, 5.24, 16.41], [-1.43, 6.93, 17.23], [-5.73, 4.31, 18.57], [-1.43, 7.86, 19.39], [-2.86, 6.18, 20.2], [-4.3, 3.56, 21.54], [-2.86, 5.24, 22.36], [-1.43, 6.93, 23.18], [-5.72, 4.31, 24.53], [-4.3, 2.63, 25.34], [-2.86, 6.17, 26.12], [-4.3, 3.58, 27.51], [-2.83, 5.27, 28.21], [-1.47, 6.93, 29.14], [0.0, 4.29, 6.66], [1.43, 2.69, 7.62], [0.0, 0.96, 8.3], [1.43, 3.56, 9.69], [-8.59, 5.25, 10.48], [-7.16, 6.91, 11.3], [0.0, 4.31, 12.62], [-7.16, 7.86, 13.43], [0.0, 0.94, 14.25], [1.43, 3.56, 15.59], [0.0, 0.0, 16.41], [-7.16, 6.93, 17.23], [0.0, 4.31, 18.57], [-7.16, 7.86, 19.39], [0.0, 0.94, 20.2], [1.43, 3.56, 21.54], [0.0, 0.0, 22.36], [-7.16, 6.93, 23.18], [-0.0, 4.28, 24.5], [-7.15, 7.84, 25.36], [0.0, 0.9, 26.1], [1.41, 3.62, 27.47], [-0.01, -0.01, 28.2], [-7.22, 6.88, 28.94], [-2.86, 4.29, 6.66], [-1.43, 2.69, 7.62], [0.0, 6.2, 8.3], [-1.43, 3.56, 9.69], [0.0, 5.25, 10.48], [-1.43, 1.67, 11.3], [-2.86, 4.31, 12.62], [-1.43, 2.62, 13.43], [0.0, 6.18, 14.25], [-1.43, 3.56, 15.59], [0.0, 5.24, 16.41], [-1.43, 1.69, 17.23], [-2.86, 4.31, 18.57], [-1.43, 2.62, 19.39], [0.0, 6.18, 20.2], [-1.43, 3.56, 21.54], [0.0, 5.24, 22.36], [-1.43, 1.69, 23.18], [-2.86, 4.28, 24.51], [-1.43, 2.61, 25.34], [-0.02, 6.18, 26.1], [-1.45, 3.57, 27.47], [-0.05, 5.28, 28.19], [-1.45, 1.59, 29.0], [-3.93, 7.78, 53.87], [-4.72, 6.27, 53.24], [-1.94, 7.84, 53.23], [-5.53, 4.69, 52.77], [-2.06, 7.68, 51.09], [-2.84, 6.15, 50.5], [-5.69, 4.41, 50.59], [-3.62, 4.6, 49.97], [-5.95, 4.0, 48.45], [-3.87, 7.71, 47.86], [-3.86, 4.22, 47.86], [-4.65, 6.18, 47.27], [-4.1, 3.89, 45.72], [-2.02, 7.61, 45.13], [-4.88, 5.86, 45.13], [-2.8, 6.08, 44.53], [-5.11, 5.54, 42.98], [-5.89, 4.01, 42.39], [-3.02, 5.75, 42.39], [-3.81, 7.72, 41.8], [-3.26, 5.43, 40.25], [-4.04, 3.9, 39.66], [-4.04, 7.4, 39.66], [-1.96, 7.61, 39.06], [-4.27, 7.07, 37.51], [-5.05, 5.54, 36.92], [-2.18, 7.29, 36.92], [-2.97, 2.27, 36.33], [-2.43, 6.89, 34.81], [-3.24, 5.4, 34.12], [-3.22, 8.85, 34.2], [-4.03, 3.85, 33.56], [-3.56, 8.26, 32.16], [-1.45, 5.24, 31.63], [-4.32, 3.31, 31.41], [-2.31, 3.82, 30.98], [1.8, 4.29, 53.87], [1.01, 2.77, 53.24], [-4.8, 9.59, 53.23], [0.2, 1.2, 52.77], [-4.93, 9.42, 51.09], [-5.7, 7.89, 50.5], [0.04, 0.92, 50.59], [-6.48, 6.35, 49.97], [-0.22, 0.5, 48.45], [1.86, 4.22, 47.86], [-6.73, 5.96, 47.86], [1.08, 2.69, 47.27], [-6.96, 5.64, 45.72], [-4.88, 9.35, 45.13], [0.85, 2.36, 45.13], [-5.66, 7.82, 44.53], [0.62, 2.04, 42.98], [-0.16, 0.51, 42.39], [-5.89, 7.5, 42.39], [1.92, 4.22, 41.8], [-6.12, 7.18, 40.25], [-6.9, 5.65, 39.66], [1.69, 3.9, 39.66], [-4.82, 9.36, 39.06], [1.46, 3.58, 37.51], [0.68, 2.05, 36.92], [-5.05, 9.04, 36.92], [-5.83, 4.01, 36.33], [-5.32, 8.65, 34.78], [-6.04, 7.11, 34.1], [2.56, 5.42, 34.2], [-6.83, 5.56, 33.51], [2.25, 5.14, 32.06], [-4.36, 6.64, 31.57], [-7.18, 4.96, 31.4], [-5.22, 5.11, 30.7], [-1.06, 6.03, 53.87], [-1.86, 4.52, 53.24], [0.93, 6.09, 53.23], [-2.66, 2.95, 52.77], [0.8, 5.93, 51.09], [0.03, 4.4, 50.5], [-2.83, 2.67, 50.59], [-0.76, 2.85, 49.97], [-3.08, 2.25, 48.45], [-1.0, 5.96, 47.86], [-1.0, 2.47, 47.86], [-1.78, 4.43, 47.27], [-1.23, 2.15, 45.72], [0.85, 5.86, 45.13], [-2.01, 4.11, 45.13], [0.07, 4.33, 44.53], [-2.24, 3.79, 42.98], [-3.03, 2.26, 42.39], [-0.16, 4.01, 42.39], [-0.94, 5.97, 41.8], [-0.39, 3.68, 40.25], [-1.18, 2.16, 39.66], [-1.17, 5.65, 39.66], [0.91, 5.87, 39.06], [-1.4, 5.33, 37.51], [-2.19, 3.8, 36.92], [0.68, 5.54, 36.92], [-0.1, 0.52, 36.33], [0.48, 5.22, 34.8], [-0.3, 3.7, 34.21], [-0.33, 7.18, 34.22], [-1.06, 2.17, 33.62], [-0.52, 6.7, 32.18], [1.64, 3.55, 31.42], [-1.35, 1.97, 31.53], [-7.47, 7.19, 30.75]], "largest_force_eV_per_A": 0.028}, "notes_on_the_results": {"warnings": ["The joined cell has next to no gap in r²SCAN, so the offsets depend on how the states there are filled."]}, "run_times": ["structure search with the learned potential PET-MAD and D3 (204 atoms): 345 s on 16 vCPUs (AMD EPYC).", "r²SCAN+rVV10 potentials and edges of a bulk crystal in our DFT code, 2 runs (4 to 6 atoms): 5 to 11 s each on 16 vCPUs (AMD EPYC).", "HSE06 band edges of a bulk crystal in our DFT code, 2 runs (4 to 6 atoms): 8 to 9 s each on 16 vCPUs (AMD EPYC).", "r²SCAN+rVV10 relaxation of a slab in our DFT code, 3 runs (96 to 204 atoms): 120 to 1,831 s each on 16 vCPUs (AMD EPYC, Intel Xeon).", "r²SCAN+rVV10 single point of a slab in our DFT code, 3 runs (96 to 204 atoms): 71 to 622 s each on 16 vCPUs (AMD EPYC, Intel Xeon)."]}